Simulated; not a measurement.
{"property": "energy of a planar fault in a random alloy", "host": "W", "host_structure": "bcc", "alloy": "W(1−x)Ta(x) at x = 0.5", "fault": "midpoint of the slip by 1/2[1 -1 1] on (1 1 0)", "series": ["The midpoint of the slip by 1/2[1 -1 1] on (1 1 0) in bcc W(1−x)Ta(x)"], "definition": "The energy is the excess over the same cell before it slips, for each unit of area. The midpoint lies at or near the top of the slip's barrier. It's the mean over six planes, each slipped in turn, with no atoms changing places, and so with no segregation. The alloy is taken as random, in the host's structure, and needn't be stable so.", "method": "r²SCAN, with plane waves and PAW, in a leaning periodic cell of 72 atoms with no vacuum, and one fault in its 14 Å. The cell is a special quasirandom one of our own making, with as many guests in each plane, annealed so that their pairs, and the changes in those on slipping, are near a random alloy's. Its volume and atoms were relaxed. After each slip the atoms and the cell's height relaxed again, with each atomic plane's centre held sideways. The plane waves faded out smoothly about a cutoff of 330 eV, with Gaussian smearing of 0.2 eV, and energies are taken to zero width. It was relaxed on 3×3×2 k-points, and its energy is on 6×5×4. The DFT code's search for lower electronic states ran on each final structure, on the coarser mesh, and included magnetic ones. PBEsol and RPBE repeated every slip as single points on r²SCAN's structures, at 330 and 330 eV. The structures were scaled by 0.995 for PBEsol and 1.009 for RPBE, which brings the pure host to that functional's own volume. There is no spin–orbit coupling, and no vibration or temperature. r²SCAN took 3 such cells, from different seeds, and the energy is their mean. The other methods took the first alone, and add r²SCAN's change from that to the mean. The details below are the first's.", "known_errors": "The energy of slip hasn't been checked against measurements. Denser k-meshes moved three metallic alloys' energies by about 2 mJ/m² or less, which is up to a third of a small one. Six pure metals in this short cell were within 3 mJ/m² of their own records, which is 16% for Ag. Dilute cells from different seeds can be alike, and then understate the error. ", "fault_energy_mJ_per_m2": {"r2SCAN": 1344, "PBEsol": 1360, "RPBE": 1214}, "agreement": "The methods agree on the sign. They span 146, or 11% of their mean size.", "by_cell_r2SCAN_mJ_per_m2": [1338, 1339, 1354], "by_slip_mJ_per_m2": {"r2SCAN": [1325, 1327, 1335, 1364, 1343, 1337], "PBEsol": [1341, 1342, 1350, 1379, 1360, 1353], "RPBE": [1197, 1197, 1204, 1232, 1213, 1208]}, "standard_deviation_of_single_slips_r2SCAN_mJ_per_m2": 14.3, "at_the_fault_r2SCAN": {"on_the_coarser_mesh_mJ_per_m2": 1353, "expansion_along_the_normal_ang": 0.19, "bonds_across_a_plane": {"Ta–Ta": {"count": 6.0, "mean_ang": 2.823}, "Ta–W": {"count": 12.0, "mean_ang": 2.821}, "W–W": {"count": 6.0, "mean_ang": 2.811}}}, "before_the_slip_r2SCAN": {"a_ang": 3.228, "a_over_the_host's": 1.0188, "bonds_in_the_cell": {"Ta–Ta": {"count": 71.0, "mean_ang": 2.824}, "Ta–W": {"count": 146.0, "mean_ang": 2.796}, "W–W": {"count": 71.0, "mean_ang": 2.769}}, "mean_bader_charges_e": {"Ta": 0.44, "W": -0.44}, "cell_ang": [[7.456, -5.272, 0.0], [1.864, 10.544, 0.0], [0.0, 0.0, 13.697]], "atoms_ang": ["Ta 0.952 1.274 1.147", "Ta 7.463 -1.332 1.137", "Ta 3.761 1.354 1.113", "W 2.831 3.966 1.133", "W 6.529 1.336 1.149", "W 5.603 3.971 1.125", "Ta 1.875 6.588 1.169", "W 8.371 3.932 1.140", "W 4.672 6.596 1.123", "W 1.833 -1.362 1.167", "Ta 5.576 -3.989 1.141", "Ta 4.628 -1.333 1.167", "Ta -0.028 0.010 3.426", "W 6.490 -2.616 3.453", "Ta 2.824 -0.043 3.422", "Ta 1.850 2.646 3.439", "W 5.595 -0.026 3.427", "Ta 4.706 2.612 3.403", "Ta 0.878 5.295 3.452", "W 7.477 2.668 3.393", "Ta 3.734 5.281 3.409", "W 2.807 7.928 3.438", "W 6.519 5.274 3.422", "W 3.738 -2.670 3.420", "W 0.894 1.300 5.721", "W 7.461 -1.333 5.716", "Ta 3.703 1.340 5.731", "W 2.774 3.964 5.695", "Ta 6.532 1.317 5.680", "Ta 5.556 3.970 5.704", "Ta 1.891 6.585 5.728", "Ta 8.376 3.965 5.728", "Ta 4.701 6.644 5.711", "W 1.865 -1.315 5.696", "W 5.601 -3.933 5.676", "W 4.661 -1.331 5.697", "W 0.018 0.008 7.988", "Ta 6.489 -2.664 7.963", "Ta 2.778 -0.030 7.967", "Ta 1.877 2.655 7.982", "Ta 5.591 0.010 8.008", "W 4.695 2.653 8.007", "W 0.902 5.284 7.969", "W 7.447 2.618 8.001", "Ta 3.706 5.274 7.987", "W 2.793 7.943 7.967", "Ta 6.556 5.297 8.003", "W 3.715 -2.628 8.005", "W 0.902 1.302 10.245", "Ta 7.438 -1.313 10.265", "Ta 3.746 1.306 10.278", "Ta 2.834 3.969 10.303", "W 6.537 1.362 10.282", "W 5.586 3.957 10.292", "Ta 1.875 6.597 10.226", "Ta 8.342 3.969 10.251", "W 4.693 6.575 10.289", "Ta 1.874 -1.336 10.259", "W 5.579 -3.935 10.301", "W 4.651 -1.357 10.262", "Ta -0.040 0.019 12.551", "W 6.487 -2.645 12.547", "Ta 2.796 -0.066 12.588", "Ta 1.860 2.624 12.550", "Ta 5.613 0.000 12.538", "W 4.697 2.668 12.555", "Ta 0.971 5.314 12.554", "W 7.430 2.648 12.572", "W 3.765 5.262 12.575", "Ta 2.802 7.893 12.565", "W 6.497 5.257 12.543", "W 3.747 -2.679 12.549"]}, "run_times": ["r²SCAN relaxation of the perfect crystal, in the DFT code (1 atoms): 11 s on 8 vCPUs (AMD EPYC).", "r²SCAN relaxation and single point of the perfect alloy, in the DFT code, 3 runs (72 atoms): 1,200 to 1,762 s each on 16 vCPUs (Intel Xeon).", "r²SCAN relaxation and single point of the alloy, slipped on one plane, in the DFT code, 18 runs (72 atoms): 702 to 2,616 s each on 16 vCPUs (AMD EPYC, Intel Xeon).", "PBEsol search for the perfect crystal's volume, in the DFT code (1 atoms): 5 s on 8 vCPUs (AMD EPYC).", "PBEsol single points on r²SCAN's structures, in the DFT code, 7 runs (72 atoms): 257 to 476 s each on 16 vCPUs (AMD EPYC, Intel Xeon).", "RPBE search for the perfect crystal's volume, in the DFT code (1 atoms): 5 s on 8 vCPUs (AMD EPYC).", "RPBE single points on r²SCAN's structures, in the DFT code, 7 runs (72 atoms): 259 to 1,135 s each on 16 vCPUs (AMD EPYC, Intel Xeon, Intel Xeon 6975P-C)."]}